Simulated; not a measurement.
{"material": "amorphous Si₃₉Sc₂₉Al₂₆Y₆ oxide", "family": "silicate, aluminate and oxynitride glasses", "design": {"Al": 26, "Mg": 0, "Sr": 0, "La": 0, "Y": 6, "Sc": 29, "Ta": 0, "Ti": 0, "nitrogen": 0}, "nominal_atomic_percent": {"Si": 14.47, "Sc": 10.76, "Al": 9.65, "Y": 2.23, "O": 62.89}, "method": "One small cell of this glass, which a learned potential quenched from the melt. r²SCAN in the DFT code relaxed the atoms without spin, in a cell whose volume the potential had set, and HSE06 was run on the result. A gap lies between a cell's highest filled and lowest empty levels at Γ, so tail and defect states count. The formation energy is from the elements' crystals and O₂ and N₂ molecules, with no correction. The quench is many orders of magnitude faster than any real melt's, and the glass has no hydrogen or pores, so a deposited film may be denser or lighter. This composition may crystallise or unmix when it is really melted.", "check_against_measurements": "None of these values has been checked against measurements.", "atoms_in_the_cell": {"Al": 8, "O": 51, "Sc": 8, "Si": 12, "Y": 2}, "shows_crystalline_order": false, "formation_energy_ev_per_atom": -3.234, "r2scan_gap_ev": 4.228, "hse06_gap_ev": 5.506, "relaxation": {"converged": true, "steps": 7, "energy_change_ev": -0.095, "largest_force_left_ev_per_angstrom": 0.054}, "structure_from_the_learned_potential": {"cubic_cell_side_angstrom": 10.176, "positions_angstrom": {"Al": [[3.796, 2.392, 4.585], [1.754, 8.855, 5.88], [9.621, 6.607, 1.503], [2.8, 8.926, 8.815], [4.701, 1.74, 1.536], [4.827, 5.471, 4.218], [4.477, 7.647, 6.495], [9.862, 3.736, 0.057]], "O": [[8.162, 7.106, 6.523], [1.791, 7.63, 9.491], [0.498, 6.56, 2.982], [1.601, 5.294, 8.144], [0.301, 5.539, 0.258], [4.828, 0.966, 7.593], [4.885, 10.113, 1.531], [4.426, 3.979, 5.085], [9.336, 3.686, 8.576], [0.384, 7.876, 6.39], [2.261, 2.607, 5.529], [6.778, 0.352, 9.896], [8.192, 1.01, 2.523], [3.483, 2.106, 2.835], [4.163, 3.544, 7.905], [1.417, 5.351, 5.408], [5.696, 8.957, 6.29], [6.717, 8.256, 0.5], [8.612, 9.148, 5.011], [6.447, 2.824, 8.557], [9.237, 5.152, 4.67], [2.927, 5.546, 0.361], [1.034, 2.544, 0.415], [4.281, 2.016, 10.06], [6.636, 5.572, 4.172], [4.469, 8.899, 9.362], [6.823, 5.928, 9.173], [4.621, 0.836, 4.936], [7.023, 1.118, 6.065], [7.974, 6.177, 1.398], [9.737, 8.363, 1.412], [1.362, 0.299, 1.564], [6.122, 2.621, 1.973], [8.68, 3.345, 1.295], [4.664, 7.19, 4.767], [1.962, 0.238, 9.172], [9.557, 0.713, 9.929], [3.73, 5.356, 2.894], [7.808, 3.104, 3.884], [4.552, 6.001, 7.069], [0.45, 1.289, 4.048], [8.766, 9.599, 7.633], [5.323, 6.236, 1.129], [9.67, 2.125, 6.186], [1.387, 0.283, 6.34], [2.311, 8.874, 4.194], [7.513, 4.36, 6.347], [3.272, 7.768, 1.925], [6.302, 8.781, 3.379], [0.876, 3.992, 3.077], [3.032, 8.446, 7.061]], "Sc": [[6.057, 4.731, 7.812], [2.996, 4.612, 6.661], [6.936, 7.771, 4.831], [1.458, 2.231, 2.511], [4.396, 8.969, 3.357], [1.411, 8.567, 2.421], [8.33, 9.787, 0.947], [8.555, 1.01, 4.65]], "Si": [[1.707, 6.037, 9.585], [5.6, 9.478, 0.151], [0.943, 1.611, 5.604], [5.561, 0.437, 6.235], [6.74, 6.578, 0.462], [4.9, 2.264, 8.61], [7.68, 2.572, 2.266], [0.605, 5.255, 4.005], [7.727, 4.504, 4.748], [3.784, 6.234, 1.565], [0.977, 0.888, 0.058], [9.049, 8.512, 6.507]], "Y": [[8.309, 1.562, 8.089], [9.676, 5.312, 7.025]]}}, "structure_relaxed_by_dft": {"cubic_cell_side_angstrom": 10.176, "positions_angstrom": {"Al": [[3.78, 2.388, 4.587], [1.736, 8.837, 5.891], [9.615, 6.62, 1.509], [2.79, 8.94, 8.823], [4.699, 1.749, 1.535], [4.831, 5.443, 4.216], [4.472, 7.636, 6.499], [9.866, 3.74, 0.042]], "O": [[8.143, 7.116, 6.56], [1.773, 7.659, 9.517], [0.522, 6.55, 2.971], [1.614, 5.335, 8.15], [0.274, 5.56, 0.241], [4.839, 0.985, 7.577], [4.885, 10.117, 1.548], [4.407, 3.971, 5.104], [9.376, 3.682, 8.554], [0.358, 7.855, 6.402], [2.231, 2.588, 5.5], [6.774, 0.375, 9.918], [8.177, 1.014, 2.498], [3.464, 2.096, 2.836], [4.176, 3.557, 7.925], [1.433, 5.345, 5.405], [5.682, 8.957, 6.276], [6.725, 8.274, 0.508], [8.588, 9.116, 5.01], [6.457, 2.837, 8.549], [9.244, 5.17, 4.656], [2.898, 5.56, 0.388], [1.039, 2.541, 0.425], [4.3, 1.99, 10.047], [6.64, 5.554, 4.191], [4.464, 8.91, 9.378], [6.842, 5.95, 9.188], [4.611, 0.825, 4.93], [7.023, 1.111, 6.047], [7.964, 6.188, 1.437], [9.736, 8.366, 1.416], [1.37, 0.287, 1.546], [6.114, 2.643, 1.969], [8.672, 3.35, 1.27], [4.676, 7.17, 4.768], [1.953, 0.26, 9.148], [9.559, 0.731, 9.915], [3.741, 5.319, 2.891], [7.829, 3.104, 3.872], [4.57, 5.993, 7.091], [0.445, 1.231, 4.027], [8.769, 9.624, 7.611], [5.317, 6.241, 1.133], [9.648, 2.067, 6.143], [1.361, 0.264, 6.337], [2.301, 8.867, 4.205], [7.558, 4.351, 6.349], [3.28, 7.761, 1.968], [6.303, 8.796, 3.4], [0.887, 3.975, 3.085], [3.018, 8.424, 7.071]], "Sc": [[6.096, 4.745, 7.833], [3.018, 4.605, 6.71], [6.916, 7.739, 4.825], [1.438, 2.203, 2.518], [4.412, 9.0, 3.365], [1.414, 8.573, 2.442], [8.353, 9.812, 0.907], [8.527, 0.962, 4.619]], "Si": [[1.697, 6.061, 9.601], [5.605, 9.492, 0.158], [0.931, 1.577, 5.576], [5.562, 0.437, 6.226], [6.736, 6.6, 0.479], [4.92, 2.269, 8.605], [7.676, 2.581, 2.255], [0.623, 5.245, 3.996], [7.746, 4.491, 4.75], [3.775, 6.23, 1.581], [0.981, 0.893, 0.053], [9.032, 8.513, 6.52]], "Y": [[8.333, 1.585, 8.037], [9.7, 5.39, 6.993]]}}, "run_times": ["a learned potential's quench at 7 K/ps in LAMMPS, 4 melts to a run, 4 runs (399 to 401 atoms): 3,999 to 5,485 s each on 4 vCPUs (AMD EPYC).", "a learned potential's quench of 6 small cells in LAMMPS (81 atoms): 317 s on 4 vCPUs (AMD EPYC).", "r²SCAN relaxation, 6 runs (78 to 81 atoms): 30 to 82 s each on 16 vCPUs (AMD EPYC).", "r²SCAN single point, 6 runs (78 to 81 atoms): 7 to 24 s each on 16 vCPUs (AMD EPYC, Intel Xeon).", "HSE06 single point, 6 runs (78 to 81 atoms): 14 to 18 s each on 16 vCPUs (AMD EPYC)."]}